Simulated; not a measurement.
{"formula": "ScZr2Ni3", "space_group": "P4/mmm", "property": "orbital make-up of the electronic states", "method": {"name": "r²SCAN, with Löwdin's projections of the states", "program": "our DFT code", "known_error": "In our tests on 61 crystals, our DFT code and VASP agreed within 0.05 eV on a centre and 1 point on a share nine times in ten, but another choice of orbitals often changes a share by 10 to 60% of itself, and typically moves a centre by 0.1 eV, or by 0.3 for an early metal's d and 0.7 for a metal's p."}, "notes": ["Our DFT code projects the states on free atoms' orbitals, made orthogonal by Löwdin's method, and our own script averages over energy, so counts and shares are approximate.", "A shell's centre is the mean energy of the middle 80% of its filled states, over all its element's atoms, and its marks are the means around their 10% and 90% points. Its count includes its share of the bonds, so a formally empty shell has one too.", "Energies are from the Fermi level, and states are counted down to −12 eV, or −17 for Sc 3d and Zr 4d. A shell may have gaps between its marks, so its centre is a mean and needn't be a level. Weight in a distant band can pull a mark far out, and the centre too.", "Densities of states are of both spins, and are converged to about 5%, except beside narrow peaks and in dips. Those at the Fermi level are averaged over about 0.1 eV, so beside a steep edge they take in its tail.", "The rest of the states lies in shells that aren't named, such as most elements' outer s, or in no orbital, as between the atoms. Most metals' empty p shells aren't projected on, so their neighbours' counts and shares take in part of that weight.", "The d shell of Sc is wide enough to take in part of the neighbours' states, so its weight in the filled states and at the Fermi level can be too high."], "structure": {"cell": {"a": 3.182, "c": 9.574}, "sites": [["Sc", "1a", 0, 0, 0], ["Zr", "2g", 0, 0, 0.3314], ["Ni", "1d", 0.5, 0.5, 0.5], ["Ni", "2h", 0.5, 0.5, 0.1726]], "relaxed_in": "r²SCAN", "starting_structure": "a guess, made by putting other elements into a known structure and scaling its cell"}, "values": {"filled_shells": {"Sc 3d": {"electrons_per_atom": 1.9, "centre_eV": -2.18, "lower_mark_eV": -3.9, "upper_mark_eV": -0.3}, "Zr 4d": {"electrons_per_atom": 3.2, "centre_eV": -2.6, "lower_mark_eV": -4.3, "upper_mark_eV": -0.4}, "Ni 3d": {"electrons_per_atom": 8.8, "centre_eV": -2.25, "lower_mark_eV": -3.2, "upper_mark_eV": -1.1}}, "states_at_the_fermi_level_per_eV_per_atom": 0.95, "mean_states_per_eV_per_atom_in_ranges_from_the_fermi_level": {"−1.5 to 0 eV": 0.72, "−0.3 to 0 eV": 0.88, "0 to 0.3 eV": 1.01, "0 to 1.5 eV": 1.03}, "shares_at_the_fermi_level_percent": {"Zr 4d": 40, "Ni 3d": 31, "Sc 3d": 13, "the rest": 16}, "states_at_the_fermi_level_per_eV_per_atom_of_its_element": {"Sc 3d": 0.71, "Zr 4d": 1.13, "Ni 3d": 0.59}}, "ground_state": {"method": "r²SCAN", "program": "our DFT code", "energy_above_hull_meV_per_atom": 93, "magnetic_order": "none"}, "notes_on_the_results": {"notes": ["Within 1.5 eV of the Fermi level the density of states, per eV and atom and averaged over about 0.1 eV, is highest (1.22) at +0.80 eV. It stays above half of that from −1.03 to +1.08 eV. Within 1.5 eV of the Fermi level it is lowest (0.46) at −1.20 eV."]}, "run_times": {"this_property": ["Our DFT code, r²SCAN single point with density of states (6 atoms, 484 k-points, 3,087-point k-mesh for the density of states): 28 s on 4 vCPUs (AMD EPYC)."]}}